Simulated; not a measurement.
{"material": "Fm-3m Mg₂Ge(111) on P4₁2₁2 TeO₂(110)", "family": "junctions of semiconductors and insulators", "design": {"substrate": "TeO2", "film": "Mg2Ge", "fit": 1}, "method": "One abrupt interface between two stoichiometric slabs in vacuum, at 0 K, with the film strained to the substrate. Indices are on the axes of each space group's standard setting. Each crystal was relaxed beforehand in r²SCAN+rVV10 in VASP. The learned potential PET-MAD ranked its faces and endings, and with D3 chose the arrangement, and but for magnetic metals and some other magnets set the film's thinning and inner displacements and each slab's far face, which DFT holds as they are. r²SCAN+rVV10 in our DFT code (PAW, 480 eV, dipole correction) relaxed up to 6 Å on each side of the interface, and the same atoms of each slab alone, for up to three pairs of endings. The values are those of the pair with the highest work of separation less the cost of its two cuts, which is the potential's less what the bare slabs gain in DFT. Band edges are those of the unstrained bulk crystals in HSE06, plus any spin–orbit shift from r²SCAN in VASP, lined up by the atoms' potentials in each slab's middle, and followed to the interface along any field there.", "check_against_measurements": {"summary": "The valence offsets were compared with published measurements on 103 pairs, whatever face was measured, and the conduction offsets on 40, many of them derived from measured gaps. They were 0.91 and 0.93 eV off (root mean square). Half of the valence offsets were within 0.38 eV, but 19 missed by over 1 eV, and the worst by 3.9 eV. Sorted afterwards, those with a face that is said to be made neutral by a partly filled plane, or with a warning of a field, did no better than predicting no change, and those with a gap of over 6 eV were about 1.2 eV off. The work and the dipole are unchecked. About a fifth of the library was added after this comparison: most of its magnets, ordered alloys and semimetals, every crystal of over 24 atoms, and those with Pr, Nd or a noble gas.", "properties": {"valence offset": {"bar": "missed, with a mean error in a change of 0.92 eV, against a bar of 0.35 and 1.76 for predicting no change", "least_change_taken_as_resolved": "0.95 eV"}, "conduction offset": {"bar": "missed, with a mean error in a change of 0.70 eV, against a bar of 0.35 and 1.42 for predicting no change", "least_change_taken_as_resolved": "0.95 eV"}}}, "known_limit": "Our DFT code often warns that a k-mesh, which is shifted off Γ, lacks the crystal's symmetry. For 107 bulk crystals with that warning, the HSE06 gaps were within 0.1 eV of VASP's. Its effect on the slabs is untested.", "warnings": ["Nothing tests how far the two crystals would react in time, or whether this interface could be grown. Other faces, endings or oxygen contents can give very different values."], "caution": "Some of these results are doubtful; see the notes after them.", "substrate": {"formula": "TeO2", "space_group": "P4_12_12", "lattice_lengths_A": [4.776, 4.776, 7.6], "face": "(110)", "cells_in_the_ending": 1, "outer_planes_before_relaxing": "Te₂, O₂ at 0.4 Å, O₂ at 1.3 Å, O₂ at 2.0 Å (the cut goes through a plane of Te₄, and leaves it partly filled, with Te₂)", "on_the_relaxed_bare_face": "each element's outermost atom lies at a depth of 0.0 Å for O and 0.4 Å for Te", "hse06_gap_eV": 4.13, "r2scan_rvv10_gap_without_spin_orbit_coupling_eV": 3.46, "spin_orbit_coupling_included": true, "bare_ionisation_energy_eV": 6.1, "bare_electron_affinity_eV": 1.97}, "film": {"formula": "Mg2Ge", "space_group": "Fm-3m", "lattice_lengths_A": [6.343, 6.343, 6.343], "face": "(111)", "cells_in_the_ending": 1, "outer_planes_before_relaxing": "Mg, Ge at 0.9 Å, Mg at 1.8 Å", "on_the_relaxed_bare_face": "each element's outermost atom lies at a depth of 0.0 Å for Mg and 0.7 Å for Ge", "note": "The lattice lengths are the unstrained crystal's, and the bare levels the strained film's.", "hse06_gap_eV": 0.42, "r2scan_rvv10_gap_without_spin_orbit_coupling_eV": 0.39, "spin_orbit_coupling_included": true, "bare_ionisation_energy_eV": 3.23, "bare_electron_affinity_eV": 2.81}, "fit": "6 cells of Mg₂Ge(111) on 2 of TeO₂(110), with [1-21] along [001], in 102.7 Å² and 270 atoms; the film is strained by +0.4% and −2.2% in the plane and +0.6% along its normal", "values": {"valence_offset_eV": 2.65, "conduction_offset_eV": -1.05, "work_of_separation_J_per_m2": 1.47, "shortest_distance_across_A": 1.91, "interface_dipole_eV": -0.22, "alignment": "straddling (type I), with the lower conduction edge in Mg₂Ge and the higher valence edge in Mg₂Ge"}, "standard_errors": {"work_of_separation_J_per_m2": 0.19, "valence_offset_eV": 0.15, "conduction_offset_eV": 0.15, "interface_dipole_eV": 0.36}, "definitions": {"valence_offset_eV": "The film's valence edge less the substrate's.", "conduction_offset_eV": "The film's conduction edge less the substrate's.", "work_of_separation_J_per_m2": "The energy to part the interface into two relaxed slabs, with the film still strained.", "shortest_distance_across_A": "The shortest distance between an atom of the substrate and one of the film.", "interface_dipole_eV": "How far joining raises the film's levels against the substrate's, from where a common vacuum level puts them.", "standard_errors": "Rough allowances for tied endings, a field in a slab, charge in r²SCAN's bands or a semimetal's gap on the k-mesh. They aren't statistical, and leave out the method's own error."}, "search": ["the learned potential PET-MAD, with D3's dispersion, relaxed 32 placings of 2 pairs of endings, and has a work of separation of 1.08 J/m² for this one", "TeO₂ ends, before relaxing and in one cell of its face, in Te₂, O₂ at 0.4 Å, O₂ at 1.3 Å, O₂ at 2.0 Å (the cut goes through a plane of Te₄, and leaves it partly filled, with Te₂)", "Mg₂Ge ends, before relaxing and in one cell of its face, in Mg, Ge at 0.9 Å, Mg at 1.8 Å"], "other_endings": ["in the same DFT with TeO₂ ending in O, Te₂ at 0.5 Å, O at 0.8 Å, O₂ at 1.7 Å (the cut goes through a plane of TeO₂, and leaves it partly filled, with O), which ranks 0.46 J/m² behind: valence offset +2.35 eV, conduction offset −1.36 eV, dipole −0.95 eV and work of separation 1.09 J/m², with a bare ionisation energy of 6.52 eV for TeO₂ and Mg–O nearest across (its joined cell's furthest atom, of O, moved 2.20 Å; less sure, for next to no gap in the joined cell, a rearranged joined cell and the start of a reaction or of mixing)", "another pair of endings ties with the first, in this ranking or in the potential's alone, so its values could have come first"], "bonding": "shortest distance across 1.91 Å (Mg–O, the film's atom first); contacts within 1.17 times their covalent radii and 0.7 Å of both atoms' shortest: Mg–O 9.7 per nm² at 1.91–2.10 Å, Ge–Te 1.9 per nm² at 2.72–2.79 Å, Mg–Te 1.0 per nm² at 2.94 Å", "structure": {"cell_A": [[0.0, 7.6, 0.0], [-13.508, 0.0, 0.0], [0.0, 0.0, 60.48]], "symbols": "Te Te O O O O O O O O Te Te Te Te O O O O O O O O Te Te Te Te O O O O O O O O Te Te Te Te O O O O O O O O Te Te Te Te O O O O O O O O Te Te Te Te O O O O O O O O Te Te Te Te O O O O O O O O Te Te Te Te O O O O O O O O Te Te Te Te O O O O O O O O Te Te Te Te O O O O O O O O Te Te Te Te O O O O O O O O Te Te Te Te O O O O O O O O Te Te Mg Ge Mg Mg Ge Mg Mg Ge Mg Mg Ge Mg Mg Ge Mg Mg Ge Mg Mg Ge Mg Mg Ge Mg Mg Ge Mg Mg Ge Mg Mg Ge Mg Mg Ge Mg Mg Ge Mg Mg Ge Mg Mg Ge Mg Mg Ge Mg Mg Ge Mg Mg Ge Mg Mg Ge Mg Mg Ge Mg Mg Ge Mg Mg Ge Mg Mg Ge Mg Mg Ge Mg Mg Ge Mg Mg Ge Mg Mg Ge Mg Mg Ge Mg Mg Ge Mg Mg Ge Mg Mg Ge Mg Mg Ge Mg Mg Ge Mg Mg Ge Mg Mg Ge Mg Mg Ge Mg Mg Ge Mg Mg Ge Mg Mg Ge Mg Mg Ge Mg Mg Ge Mg Mg Ge Mg", "substrate_atoms": 144, "positions_from_the_learned_potential_A": [[-3.47, 1.98, 7.68], [-6.68, 0.45, 7.68], [-4.54, 0.45, 7.95], [-1.95, 1.0, 7.21], [-6.63, 1.95, 8.79], [-0.34, 6.65, 8.82], [-3.84, 5.32, 9.56], [-3.02, 2.4, 9.49], [-5.42, 3.46, 10.64], [-1.32, 4.39, 10.3], [-3.39, 4.0, 10.72], [-6.64, 2.04, 10.92], [-0.14, 5.78, 10.81], [-3.39, 7.57, 11.01], [-1.4, 7.1, 11.37], [-5.48, 0.55, 11.09], [-3.05, 1.39, 12.23], [-3.89, 6.18, 12.22], [-0.4, 5.15, 12.85], [-6.33, 2.32, 12.99], [-2.04, 3.31, 13.86], [-4.71, 4.29, 13.86], [-6.75, 3.8, 14.11], [-3.22, 1.9, 14.27], [-3.53, 5.7, 14.27], [-6.75, 0.0, 14.42], [-4.71, 7.11, 14.67], [-2.04, 0.49, 14.67], [-6.35, 1.41, 15.6], [-0.41, 6.19, 15.6], [-3.78, 5.21, 16.31], [-2.97, 2.39, 16.31], [-5.42, 3.31, 17.24], [-1.34, 4.29, 17.24], [-3.38, 3.8, 17.49], [-6.6, 1.9, 17.64], [-0.15, 5.7, 17.64], [-3.38, 0.0, 17.8], [-1.34, 7.11, 18.05], [-5.42, 0.49, 18.05], [-2.97, 1.41, 18.98], [-3.78, 6.19, 18.98], [-0.41, 5.21, 19.68], [-6.35, 2.39, 19.68], [-2.04, 3.31, 20.61], [-4.71, 4.29, 20.61], [-6.75, 3.8, 20.87], [-3.22, 1.9, 21.02], [-3.53, 5.7, 21.02], [-6.75, 0.0, 21.17], [-4.71, 7.11, 21.43], [-2.04, 0.49, 21.43], [-6.41, 1.32, 22.53], [-0.42, 6.2, 22.35], [-3.89, 5.14, 23.07], [-3.0, 2.27, 23.08], [-5.33, 3.19, 24.24], [-1.31, 4.22, 23.64], [-3.25, 3.77, 24.24], [-6.52, 1.78, 24.63], [-0.11, 5.53, 24.34], [-3.31, 7.52, 24.77], [-1.21, 6.97, 24.86], [-5.39, 0.29, 24.92], [-3.04, 1.53, 25.83], [-3.41, 6.53, 26.38], [-0.63, 4.65, 26.23], [-6.16, 2.25, 26.88], [-0.6, 3.49, 28.41], [-3.84, 4.05, 27.08], [-5.64, 4.0, 27.56], [-3.2, 0.82, 27.9], [-10.22, 1.98, 7.68], [-13.44, 0.45, 7.68], [-11.29, 0.45, 7.95], [-8.71, 1.0, 7.21], [-13.38, 1.95, 8.79], [-7.1, 6.65, 8.82], [-10.6, 5.32, 9.56], [-9.78, 2.4, 9.49], [-12.18, 3.46, 10.64], [-8.07, 4.39, 10.3], [-10.14, 4.0, 10.72], [-13.39, 2.04, 10.92], [-6.89, 5.78, 10.81], [-10.15, 7.57, 11.01], [-8.15, 7.1, 11.37], [-12.24, 0.55, 11.09], [-9.8, 1.39, 12.23], [-10.64, 6.18, 12.22], [-7.15, 5.15, 12.85], [-13.08, 2.32, 12.99], [-8.8, 3.31, 13.86], [-11.47, 4.29, 13.86], [-13.51, 3.8, 14.11], [-9.98, 1.9, 14.27], [-10.29, 5.7, 14.27], [0.0, 0.0, 14.42], [-11.47, 7.11, 14.67], [-8.8, 0.49, 14.67], [-13.1, 1.41, 15.6], [-7.16, 6.19, 15.6], [-10.54, 5.21, 16.31], [-9.72, 2.39, 16.31], [-12.17, 3.31, 17.24], [-8.09, 4.29, 17.24], [-10.13, 3.8, 17.49], [-13.35, 1.9, 17.64], [-6.91, 5.7, 17.64], [-10.13, 0.0, 17.8], [-8.09, 7.11, 18.05], [-12.17, 0.49, 18.05], [-9.72, 1.41, 18.98], [-10.54, 6.19, 18.98], [-7.16, 5.21, 19.68], [-13.1, 2.39, 19.68], [-8.8, 3.31, 20.61], [-11.47, 4.29, 20.61], [0.0, 3.8, 20.87], [-9.98, 1.9, 21.02], [-10.29, 5.7, 21.02], [0.0, 0.0, 21.17], [-11.47, 7.11, 21.43], [-8.8, 0.49, 21.43], [-13.05, 1.46, 22.31], [-7.26, 6.12, 22.24], [-10.57, 5.06, 23.08], [-9.74, 2.36, 23.12], [-12.32, 3.04, 24.7], [-8.07, 4.22, 24.06], [-9.99, 3.78, 24.33], [-13.49, 1.51, 24.42], [-6.79, 5.67, 24.31], [-10.08, 0.06, 24.41], [-7.99, 7.03, 24.81], [-12.16, 0.17, 24.59], [-9.79, 1.3, 25.72], [-10.44, 6.13, 25.62], [-6.45, 5.19, 26.32], [-0.2, 1.66, 26.51], [-9.05, 5.2, 27.71], [-11.93, 5.59, 27.83], [-12.84, 3.39, 26.9], [-10.34, 6.54, 27.56], [-10.15, 3.98, 53.27], [-10.15, 6.52, 52.54], [-12.4, 5.25, 51.54], [-10.15, 6.5, 49.74], [-12.4, 5.24, 48.79], [-10.15, 3.98, 47.88], [-12.4, 5.23, 46.05], [-10.15, 3.97, 45.12], [-10.15, 6.51, 44.2], [-10.15, 3.97, 42.36], [-10.15, 6.51, 41.44], [-12.4, 5.25, 40.51], [-10.15, 6.5, 38.68], [-12.4, 5.24, 37.76], [-10.15, 3.98, 36.83], [-12.4, 5.23, 35.0], [-10.12, 3.98, 34.15], [-10.16, 6.55, 33.25], [-10.08, 4.02, 31.41], [-10.17, 6.6, 30.62], [-12.41, 5.29, 29.68], [-1.14, 3.98, 53.27], [-1.14, 6.52, 52.54], [-3.39, 5.25, 51.54], [-1.14, 6.5, 49.74], [-3.39, 5.24, 48.79], [-1.14, 3.98, 47.88], [-3.39, 5.23, 46.05], [-1.14, 3.97, 45.12], [-1.14, 6.51, 44.2], [-1.14, 3.97, 42.36], [-1.14, 6.51, 41.44], [-3.39, 5.25, 40.51], [-1.14, 6.5, 38.68], [-3.39, 5.24, 37.76], [-1.14, 3.98, 36.83], [-3.39, 5.23, 35.0], [-1.17, 3.96, 34.04], [-1.2, 6.5, 33.05], [-1.2, 3.98, 31.11], [-1.16, 6.58, 30.32], [-2.17, 4.71, 27.96], [-12.4, 0.18, 53.27], [-12.4, 2.72, 52.54], [-1.14, 1.45, 51.54], [-12.4, 2.7, 49.74], [-1.14, 1.44, 48.79], [-12.4, 0.18, 47.88], [-1.14, 1.43, 46.05], [-12.4, 0.17, 45.12], [-12.4, 2.71, 44.2], [-12.4, 0.17, 42.36], [-12.4, 2.71, 41.44], [-1.14, 1.45, 40.51], [-12.4, 2.7, 38.68], [-1.14, 1.44, 37.76], [-12.4, 0.18, 36.83], [-1.14, 1.43, 35.0], [-12.43, 0.17, 34.14], [-12.38, 2.73, 33.19], [-12.46, 0.23, 31.36], [-12.25, 2.74, 30.6], [-0.83, 1.61, 29.17], [-5.64, 3.98, 53.27], [-5.65, 6.52, 52.54], [-7.9, 5.25, 51.54], [-5.64, 6.5, 49.74], [-7.9, 5.24, 48.79], [-5.65, 3.98, 47.88], [-7.9, 5.23, 46.05], [-5.65, 3.97, 45.12], [-5.65, 6.51, 44.2], [-5.65, 3.97, 42.36], [-5.65, 6.51, 41.44], [-7.9, 5.25, 40.51], [-5.65, 6.5, 38.68], [-7.9, 5.24, 37.76], [-5.65, 3.98, 36.83], [-7.9, 5.23, 35.0], [-5.61, 3.97, 34.03], [-5.66, 6.49, 33.05], [-5.52, 3.99, 31.01], [-5.77, 6.53, 30.29], [-8.06, 5.25, 29.43], [-3.39, 0.18, 53.27], [-3.4, 2.72, 52.54], [-5.64, 1.45, 51.54], [-3.39, 2.7, 49.74], [-5.65, 1.44, 48.79], [-3.39, 0.18, 47.88], [-5.65, 1.43, 46.05], [-3.39, 0.17, 45.12], [-3.39, 2.71, 44.2], [-3.39, 0.17, 42.36], [-3.39, 2.71, 41.44], [-5.65, 1.45, 40.51], [-3.39, 2.7, 38.68], [-5.65, 1.44, 37.76], [-3.39, 0.18, 36.83], [-5.65, 1.43, 35.0], [-3.41, 0.16, 34.07], [-3.4, 2.62, 33.01], [-3.47, 0.03, 31.12], [-3.39, 2.58, 30.18], [-5.89, 1.3, 28.96], [-7.9, 0.18, 53.27], [-7.9, 2.72, 52.54], [-10.15, 1.45, 51.54], [-7.9, 2.7, 49.74], [-10.15, 1.44, 48.79], [-7.9, 0.18, 47.88], [-10.15, 1.43, 46.05], [-7.9, 0.17, 45.12], [-7.9, 2.71, 44.2], [-7.9, 0.17, 42.36], [-7.9, 2.71, 41.44], [-10.15, 1.45, 40.51], [-7.9, 2.7, 38.68], [-10.15, 1.44, 37.76], [-7.9, 0.18, 36.83], [-10.15, 1.43, 35.0], [-7.89, 0.19, 34.14], [-7.82, 2.72, 33.1], [-7.87, 0.18, 31.33], [-7.85, 2.72, 30.39], [-10.11, 1.53, 29.74]], "relaxed_positions_A": [[-3.47, 1.98, 7.68], [-6.68, 0.45, 7.68], [-4.54, 0.45, 7.95], [-1.95, 1.0, 7.21], [-6.63, 1.95, 8.79], [-0.34, 6.65, 8.82], [-3.84, 5.32, 9.56], [-3.02, 2.4, 9.49], [-5.42, 3.46, 10.64], [-1.32, 4.39, 10.3], [-3.39, 4.0, 10.72], [-6.64, 2.04, 10.92], [-0.14, 5.78, 10.81], [-3.39, 7.57, 11.01], [-1.4, 7.1, 11.37], [-5.48, 0.55, 11.09], [-3.05, 1.39, 12.23], [-3.89, 6.18, 12.22], [-0.4, 5.15, 12.85], [-6.33, 2.32, 12.99], [-2.04, 3.31, 13.86], [-4.71, 4.29, 13.86], [-6.75, 3.8, 14.11], [-3.22, 1.9, 14.27], [-3.53, 5.7, 14.27], [-6.75, 0.0, 14.42], [-4.71, 7.11, 14.67], [-2.04, 0.49, 14.67], [-6.35, 1.41, 15.6], [-0.41, 6.19, 15.6], [-3.78, 5.21, 16.31], [-2.97, 2.39, 16.31], [-5.42, 3.31, 17.24], [-1.34, 4.29, 17.24], [-3.38, 3.8, 17.49], [-6.6, 1.9, 17.64], [-0.15, 5.7, 17.64], [-3.38, 0.0, 17.8], [-1.34, 7.11, 18.05], [-5.42, 0.49, 18.05], [-2.97, 1.41, 18.98], [-3.78, 6.19, 18.98], [-0.41, 5.21, 19.68], [-6.35, 2.39, 19.68], [-2.04, 3.31, 20.61], [-4.71, 4.29, 20.61], [-6.75, 3.8, 20.87], [-3.22, 1.9, 21.02], [-3.53, 5.7, 21.02], [-6.75, 0.0, 21.17], [-4.71, 7.11, 21.43], [-2.04, 0.49, 21.43], [-6.38, 1.35, 22.54], [-0.41, 6.1, 22.2], [-3.84, 5.08, 23.02], [-3.01, 2.3, 23.0], [-5.33, 3.15, 24.29], [-1.28, 4.2, 23.61], [-3.26, 3.7, 24.23], [-6.53, 1.72, 24.48], [-0.11, 5.59, 24.17], [-3.26, 7.68, 24.83], [-1.16, 7.11, 24.57], [-5.38, 0.4, 25.11], [-2.77, 1.71, 25.56], [-3.26, 6.64, 26.36], [-0.69, 4.9, 26.03], [-6.29, 2.56, 27.92], [-0.82, 4.39, 28.42], [-3.89, 4.01, 27.38], [-5.61, 4.29, 28.0], [-3.36, 0.87, 29.26], [-10.22, 1.98, 7.68], [-13.44, 0.45, 7.68], [-11.29, 0.45, 7.95], [-8.71, 1.0, 7.21], [-13.38, 1.95, 8.79], [-7.1, 6.65, 8.82], [-10.6, 5.32, 9.56], [-9.78, 2.4, 9.49], [-12.18, 3.46, 10.64], [-8.07, 4.39, 10.3], [-10.14, 4.0, 10.72], [-13.39, 2.04, 10.92], [-6.89, 5.78, 10.81], [-10.15, 7.57, 11.01], [-8.15, 7.1, 11.37], [-12.24, 0.55, 11.09], [-9.8, 1.39, 12.23], [-10.64, 6.18, 12.22], [-7.15, 5.15, 12.85], [-13.08, 2.32, 12.99], [-8.8, 3.31, 13.86], [-11.47, 4.29, 13.86], [-13.51, 3.8, 14.11], [-9.98, 1.9, 14.27], [-10.29, 5.7, 14.27], [0.0, 0.0, 14.42], [-11.47, 7.11, 14.67], [-8.8, 0.49, 14.67], [-13.1, 1.41, 15.6], [-7.16, 6.19, 15.6], [-10.54, 5.21, 16.31], [-9.72, 2.39, 16.31], [-12.17, 3.31, 17.24], [-8.09, 4.29, 17.24], [-10.13, 3.8, 17.49], [-13.35, 1.9, 17.64], [-6.91, 5.7, 17.64], [-10.13, 0.0, 17.8], [-8.09, 7.11, 18.05], [-12.17, 0.49, 18.05], [-9.72, 1.41, 18.98], [-10.54, 6.19, 18.98], [-7.16, 5.21, 19.68], [-13.1, 2.39, 19.68], [-8.8, 3.31, 20.61], [-11.47, 4.29, 20.61], [0.0, 3.8, 20.87], [-9.98, 1.9, 21.02], [-10.29, 5.7, 21.02], [0.0, 0.0, 21.17], [-11.47, 7.11, 21.43], [-8.8, 0.49, 21.43], [-13.1, 1.37, 22.47], [-7.18, 6.17, 22.27], [-10.52, 5.09, 23.1], [-9.76, 2.33, 23.09], [-12.19, 3.18, 24.51], [-7.99, 4.16, 24.07], [-9.99, 3.74, 24.32], [-13.39, 1.69, 24.45], [-6.77, 5.56, 24.57], [-10.03, 0.02, 24.64], [-8.02, 6.92, 24.96], [-12.12, 0.4, 24.88], [-9.63, 1.41, 25.76], [-10.57, 6.29, 25.96], [-6.6, 4.91, 26.41], [-0.08, 2.25, 27.09], [-9.48, 5.66, 28.27], [-12.38, 6.07, 28.08], [-12.89, 4.01, 27.13], [-10.71, 6.96, 27.86], [-11.08, 4.28, 53.87], [-11.08, 6.82, 53.14], [-13.33, 5.56, 52.14], [-11.08, 6.81, 50.34], [-13.33, 5.55, 49.39], [-11.08, 4.29, 48.49], [-13.33, 5.54, 46.65], [-11.08, 4.28, 45.73], [-11.08, 6.82, 44.8], [-11.08, 4.27, 42.97], [-11.08, 6.81, 42.04], [-13.33, 5.55, 41.12], [-11.08, 6.81, 39.29], [-13.33, 5.55, 38.36], [-11.08, 4.29, 37.44], [-13.33, 5.54, 35.6], [-11.07, 4.3, 34.7], [-11.08, 6.87, 33.77], [-11.04, 4.37, 31.93], [-11.08, 6.89, 31.05], [-13.35, 5.6, 29.79], [-2.07, 4.28, 53.87], [-2.07, 6.82, 53.14], [-4.32, 5.56, 52.14], [-2.07, 6.81, 50.34], [-4.32, 5.55, 49.39], [-2.07, 4.29, 48.49], [-4.32, 5.54, 46.65], [-2.07, 4.28, 45.73], [-2.07, 6.82, 44.8], [-2.07, 4.27, 42.97], [-2.07, 6.81, 42.04], [-4.32, 5.55, 41.12], [-2.07, 6.81, 39.29], [-4.32, 5.55, 38.36], [-2.07, 4.29, 37.44], [-4.32, 5.54, 35.6], [-2.07, 4.29, 34.61], [-2.1, 6.84, 33.72], [-2.1, 4.15, 31.74], [-2.02, 6.8, 30.94], [-2.35, 5.19, 27.22], [-13.33, 0.48, 53.87], [-13.33, 3.02, 53.14], [-2.07, 1.76, 52.14], [-13.33, 3.01, 50.34], [-2.07, 1.75, 49.39], [-13.33, 0.49, 48.49], [-2.07, 1.74, 46.65], [-13.33, 0.48, 45.73], [-13.33, 3.02, 44.8], [-13.33, 0.47, 42.97], [-13.33, 3.01, 42.04], [-2.07, 1.75, 41.12], [-13.33, 3.01, 39.29], [-2.07, 1.75, 38.36], [-13.33, 0.49, 37.44], [-2.07, 1.74, 35.6], [-13.35, 0.48, 34.7], [-13.3, 3.03, 33.75], [-13.36, 0.55, 31.91], [-13.24, 3.07, 31.06], [-1.11, 2.39, 28.81], [-6.57, 4.28, 53.87], [-6.57, 6.82, 53.14], [-8.82, 5.56, 52.14], [-6.57, 6.81, 50.34], [-8.82, 5.55, 49.39], [-6.57, 4.29, 48.49], [-8.82, 5.54, 46.65], [-6.57, 4.28, 45.73], [-6.57, 6.82, 44.8], [-6.57, 4.27, 42.97], [-6.57, 6.81, 42.04], [-8.82, 5.55, 41.12], [-6.57, 6.81, 39.29], [-8.82, 5.55, 38.36], [-6.57, 4.29, 37.44], [-8.82, 5.54, 35.6], [-6.54, 4.26, 34.63], [-6.63, 6.8, 33.7], [-6.58, 4.29, 31.78], [-6.66, 6.85, 30.96], [-8.81, 5.52, 30.05], [-4.32, 0.48, 53.87], [-4.32, 3.02, 53.14], [-6.57, 1.76, 52.14], [-4.32, 3.01, 50.34], [-6.57, 1.75, 49.39], [-4.32, 0.49, 48.49], [-6.57, 1.74, 46.65], [-4.32, 0.48, 45.73], [-4.32, 3.02, 44.8], [-4.32, 0.47, 42.97], [-4.32, 3.01, 42.04], [-6.57, 1.75, 41.12], [-4.32, 3.01, 39.29], [-6.57, 1.75, 38.36], [-4.32, 0.49, 37.44], [-6.57, 1.74, 35.6], [-4.34, 0.46, 34.7], [-4.3, 2.95, 33.67], [-4.44, 0.34, 31.94], [-4.31, 2.97, 30.83], [-6.7, 1.68, 29.63], [-8.82, 0.48, 53.87], [-8.83, 3.02, 53.14], [-11.08, 1.76, 52.14], [-8.82, 3.01, 50.34], [-11.08, 1.75, 49.39], [-8.82, 0.49, 48.49], [-11.08, 1.74, 46.65], [-8.82, 0.48, 45.73], [-8.82, 3.02, 44.8], [-8.82, 0.47, 42.97], [-8.82, 3.01, 42.04], [-11.08, 1.75, 41.12], [-8.82, 3.01, 39.29], [-11.08, 1.75, 38.36], [-8.82, 0.49, 37.44], [-11.08, 1.74, 35.6], [-8.84, 0.49, 34.73], [-8.81, 3.03, 33.72], [-8.79, 0.51, 31.97], [-8.81, 3.01, 30.98], [-11.04, 1.82, 30.31]], "largest_force_eV_per_A": 0.066}, "notes_on_the_results": {"warnings": ["TeO₂'s bare levels, and so the dipole, are those of its partly filled plane, and may be far from a real surface's. So may the line-up, where the crystals hardly bond.", "The joined cell has next to no gap in r²SCAN, so the offsets depend on how the states there are filled.", "The joined cell has rearranged, moving an atom of Te in TeO₂ by 3.2 Å and an atom of Mg in Mg₂Ge by 3.5 Å, and another search could end elsewhere.", "The crystals have begun to react or mix, and the values include that. These atoms have lost at least half of their shortest bonds to their own crystal, and are bonded to the other: 4 O of TeO₂ (from Te to Mg), 1 Te of TeO₂ (from O to Ge) and 2 Mg of Mg₂Ge (from Ge to O)."]}, "run_times": ["structure search with the learned potential PET-MAD and D3 (270 atoms): 934 s on 16 vCPUs (AMD EPYC).", "r²SCAN+rVV10 potentials and edges of a bulk crystal in our DFT code, 2 runs (3 to 12 atoms): 4 to 5 s each on 16 vCPUs (AMD EPYC).", "HSE06 band edges of a bulk crystal in our DFT code, 2 runs (3 to 12 atoms): 9 to 10 s each on 16 vCPUs (AMD EPYC).", "r²SCAN+rVV10 relaxation of a slab in our DFT code, 7 runs (126 to 270 atoms): 88 to 4,120 s each on 16 vCPUs (AMD EPYC, Intel Xeon).", "r²SCAN+rVV10 single point of a slab in our DFT code, 5 runs (126 to 270 atoms): 96 to 881 s each on 16 vCPUs (AMD EPYC, Intel Xeon)."]}